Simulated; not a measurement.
{"property": "energy of slip along a plane", "host": "BAs", "host_structure": "zinc-blende", "slip": "slip by 1/2[1 -1 0] on (1 1 1), in the shuffle set", "condition": "10×10²⁰ free electrons per cm³", "series": ["The slip by 1/2[1 -1 0] on (1 1 1), in the shuffle set in zinc-blende BAs, by free carriers"], "definition": "It's the generalised stacking-fault energy: the excess over the perfect crystal, for each unit of area, as the crystal above a plane slips on that below. Its highest value is the unstable fault energy, and isn't a dislocation's Peierls barrier. On the straight path the atoms and the cell relax only along the normal. Its second half mirrors its first. On the free path they also relax sideways, at right angles to the vector. No atom relaxes along the vector, and the plane keeps its smallest cell, so a lower route may exist. The carriers have a uniform background of opposite charge in place of dopants, in the neutral crystal's lattice. The smearing weakens their binding, and a deep level can draw only on the carriers of this short cell.", "method": "r²SCAN, with plane waves and PAW, in a leaning periodic cell of 16 atoms with no vacuum, and one slip plane in its 22 Å. The learned potential PET-MAD mapped 143 shifts, up to 1.2 Å to either side of the straight path, in the unstrained neutral crystal. Its lowest route gave the free path's starts. The plane waves faded out smoothly about a cutoff of 390 eV, with Gaussian smearing of 0.1 eV, and energies are taken to zero width. It was relaxed on 11×11×1 k-points, and its energy is on 24×24×2. The DFT code's search for lower electronic states ran on each final structure, and included magnetic ones. HSE06, PBEsol and LDA repeated the highest points as single points on r²SCAN's structures, at 300, 300 and 300 eV. The structures were scaled by 0.997 for PBEsol and 0.989 for LDA, which brings the pure host to that functional's own volume. HSE06 took the coarser mesh, and its energies add r²SCAN's change from that to the finer one. There is no spin–orbit coupling, and no vibration or temperature. Neighbours are listed out to 2.53 Å, or to 1.22 times the nearest one's distance if that is more.", "known_errors": "The energy of slip hasn't been checked against measurements. Cells half as long again moved six curves' tops by 0.3% on average. A search on a wider grid, with about four times the points, found no lower unbroken path for any of 20 curves drawn at random. The effect of strain or of carriers hasn't been checked against measurements.", "geometry_r2SCAN": {"vector_in_the_printed_cells_ang": [1.692, -2.93, 0.0], "its_length_ang": 3.383, "gap_between_the_atomic_planes_ang": 2.072}, "straight_path": {"highest_energy_mJ_per_m2": {"r2SCAN": 2605, "HSE06": 2793, "PBEsol": 2527, "LDA": 2610}, "agreement": "The methods agree on the sign. They span 266, or 10% of their mean size.", "its_share_of_the_vector": 0.5, "steepest_slope_r2SCAN_GPa": 25.1, "curve_r2SCAN": {"share_of_the_vector": [0.083, 0.167, 0.25, 0.333, 0.417, 0.5], "energy_mJ_per_m2": [142, 542, 1144, 1841, 2411, 2605], "restoring_stress_GPa": [9.87, 18.19, 23.91, 24.05, 14.84, 0.0], "expansion_along_the_normal_ang": [0.03, 0.07, 0.12, 0.2, 0.34, 0.44], "largest_moment_muB": [0.0, 0.0, 0.0, 0.0, 0.0, 0.21], "shortest_distance_across_the_plane_ang": ["B–As 2.09", "B–As 2.14", "B–As 2.25", "B–As 2.45", "B–As 2.75", "B–As 3.02"]}, "at_the_highest_point_r2SCAN": {"on_the_coarser_mesh_mJ_per_m2": 2604, "nearest_inequivalent_atoms": [{"element": "B", "height_ang": -3.95, "neighbours_ang": "3 As at 2.070, 1 As at 2.111", "bader_charge_e": 0.16, "moment_muB": 0.02}, {"element": "As", "height_ang": -1.84, "neighbours_ang": "3 B at 2.041, 1 B at 2.111", "bader_charge_e": -0.14, "moment_muB": 0.05}, {"element": "B", "height_ang": -1.25, "neighbours_ang": "3 As at 2.041", "bader_charge_e": 0.17, "moment_muB": 0.21}, {"element": "As", "height_ang": 1.25, "neighbours_ang": "3 B at 2.080", "bader_charge_e": -0.22, "moment_muB": -0.05}, {"element": "B", "height_ang": 1.96, "neighbours_ang": "4 As at 2.080", "bader_charge_e": 0.19, "moment_muB": 0.0}, {"element": "As", "height_ang": 4.05, "neighbours_ang": "3 B at 2.075, 1 B at 2.081", "bader_charge_e": -0.21, "moment_muB": -0.01}], "cell_ang": [[3.383, 0.0, 0.0], [1.692, 2.93, 0.0], [0.846, 0.488, 22.54]], "atoms_ang": ["As 5.075 2.930 0.824", "B 1.692 0.977 1.519", "As 1.692 0.977 3.594", "B 3.383 1.953 4.287", "As 3.383 1.953 6.364", "B 5.075 2.930 7.050", "As 5.075 2.930 9.161", "B 1.692 0.977 9.752", "As 4.229 2.442 12.252", "B 0.846 0.488 12.967", "As 0.846 0.488 15.048", "B 2.537 1.465 15.749", "As 2.537 1.465 17.821", "B 4.229 2.442 18.521", "As 4.229 2.442 20.593", "B 0.846 0.488 21.291"]}}, "free_path": {"highest_energy_mJ_per_m2": {"r2SCAN": 2460, "HSE06": 2637, "PBEsol": 2330, "LDA": 2400}, "agreement": "The methods agree on the sign. They span 307, or 12% of their mean size.", "its_share_of_the_vector": 0.5, "curve_r2SCAN": {"share_of_the_vector": [0.083, 0.167, 0.25, 0.333, 0.417, 0.5, 0.583, 0.667, 0.75, 0.833, 0.917], "energy_mJ_per_m2": [140, 525, 1091, 1750, 2281, 2460, 2281, 1750, 1091, 525, 140], "restoring_stress_GPa": [9.69, 17.26, 22.49, 22.7, 13.36, 0.0, -13.35, -22.69, -22.48, -17.26, -9.69], "expansion_along_the_normal_ang": [0.03, 0.07, 0.11, 0.17, 0.28, 0.35, 0.28, 0.17, 0.11, 0.07, 0.03], "move_to_the_side_ang": [-0.05, -0.15, -0.25, -0.32, -0.44, -0.52, -0.44, -0.32, -0.25, -0.15, -0.05], "largest_moment_muB": [0.0, 0.0, 0.0, 0.0, 0.0, 0.19, 0.0, 0.0, 0.0, 0.0, 0.0], "shortest_distance_across_the_plane_ang": ["B–As 2.09", "B–As 2.14", "B–As 2.25", "B–As 2.43", "B–As 2.72", "B–As 2.98", "B–As 2.72", "B–As 2.43", "B–As 2.25", "B–As 2.14", "B–As 2.09"]}, "at_the_highest_point_r2SCAN": {"on_the_coarser_mesh_mJ_per_m2": 2463, "nearest_inequivalent_atoms": [{"element": "B", "height_ang": -3.91, "neighbours_ang": "3 As at 2.071, 1 As at 2.104", "bader_charge_e": 0.17, "moment_muB": 0.02}, {"element": "As", "height_ang": -1.8, "neighbours_ang": "1 B at 2.033, 2 B at 2.048, 1 B at 2.104", "bader_charge_e": -0.15, "moment_muB": 0.04}, {"element": "B", "height_ang": -1.21, "neighbours_ang": "1 As at 2.033, 2 As at 2.048", "bader_charge_e": 0.16, "moment_muB": 0.19}, {"element": "As", "height_ang": 1.21, "neighbours_ang": "1 B at 2.071, 2 B at 2.085", "bader_charge_e": -0.21, "moment_muB": -0.04}, {"element": "B", "height_ang": 1.92, "neighbours_ang": "1 As at 2.071, 1 As at 2.076, 2 As at 2.085", "bader_charge_e": 0.19, "moment_muB": 0.01}, {"element": "As", "height_ang": 4.0, "neighbours_ang": "4 B at 2.076", "bader_charge_e": -0.21, "moment_muB": -0.01}], "cell_ang": [[3.383, 0.0, 0.0], [1.692, 2.93, 0.0], [0.394, 0.227, 22.447]], "atoms_ang": ["As 5.204 3.004 0.868", "B 1.821 1.051 1.564", "As 1.819 1.050 3.638", "B 3.511 2.027 4.331", "As 3.510 2.027 6.408", "B 5.202 3.004 7.095", "As 5.159 2.979 9.199", "B 1.767 1.020 9.797", "As 3.925 2.266 12.209", "B 0.533 0.308 12.925", "As 0.527 0.304 15.002", "B 2.217 1.280 15.702", "As 2.217 1.280 17.774", "B 3.909 2.257 18.473", "As 3.907 2.256 20.545", "B 0.524 0.303 21.243"]}}, "perfect_crystal_r2SCAN": {"space_group": "F-43m (216)", "unstrained_cell_to_which_the_indices_refer": {"a_ang": 4.785, "b_ang": 4.785, "c_ang": 4.785, "alpha": 90.0, "beta": 90.0, "gamma": 90.0}, "bulk_modulus_at_fixed_shape_and_sites_GPa": 141, "unstrained_gap_eV": 1.38, "atoms": [{"element": "As", "neighbours_ang": "4 B at 2.072", "bader_charge_e": -0.22}, {"element": "B", "neighbours_ang": "4 As at 2.072", "bader_charge_e": 0.2}]}, "run_times": ["r²SCAN relaxation of the perfect crystal, in the DFT code (2 atoms): 7 s on 8 vCPUs (AMD EPYC).", "a search of paths of slip on the learned potential PET-MAD (10 atoms): 35 s on 16 vCPUs (AMD EPYC).", "r²SCAN single points of the perfect crystal, in the DFT code (16 atoms): 222 s on 8 vCPUs (Intel Xeon).", "r²SCAN relaxations and single points along a slip, in the DFT code, 3 runs (16 atoms): 202 to 1,328 s each on 16 vCPUs (AMD EPYC 9R45, Intel Xeon).", "HSE06 single points on r²SCAN's structures, in the DFT code (16 atoms): 335 s on 16 vCPUs (AMD EPYC 9755).", "PBEsol search for the perfect crystal's volume, in the DFT code (2 atoms): 7 s on 8 vCPUs (AMD EPYC).", "PBEsol single points on r²SCAN's structures, in the DFT code (16 atoms): 136 s on 16 vCPUs (AMD EPYC 9755).", "LDA search for the perfect crystal's volume, in the DFT code (2 atoms): 5 s on 8 vCPUs (Intel Xeon).", "LDA single points on r²SCAN's structures, in the DFT code (16 atoms): 146 s on 16 vCPUs (AMD EPYC 9755)."]}